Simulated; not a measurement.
{"formula": "Ra2InRuO6", "space_group": "Fm-3m", "property": "magnetic ground state among collinear orders", "method": {"name": "r²SCAN", "program": "dft", "known_error": "On insulators without a U in our tests, it told rightly whether a magnet has a net moment or is an antiferromagnet in 124 of 135, missed measured ordered moments by 0.4 μB on average, and gave an order to 9 of 22 that really have none."}, "notes": ["The moments are spins alone, and a site's is that within a sphere whose radius is about 0.4 of its atom's shortest bond. That holds only a third to three quarters of a 4d or 5d ion's spin.", "The values with spin–orbit coupling rest on a further run, with no atom moved and the spins started along c. All the others leave it out.", "Nearly all the compounds of Ra from which the hull is built are copies of like elements' compounds, so a missing competing phase is likelier than usual.", "The magnetic orders were compared without spin–orbit coupling, which is strong on Ru, and can change which is lowest."], "caution": "Some of these results are doubtful; see the notes after them.", "values": {"magnetic_order": "antiferromagnetic", "kind_of_order_is_decided_in_this_method": true, "net_moment_μB_per_formula_unit": 0.0, "site_moments_μB": {"Ru": [1.56, -1.56], "O": [0.13, -0.13]}, "with_spin_orbit": {"sizes_of_spin_moments_μB": {"Ru": 1.55}}, "without_it_on_the_same_k_points": {"sizes_of_spin_moments_μB": {"Ru": 1.56}}, "list_of_orders": [{"order": "the ground state's order (spins opposed in 2/3 of the Ru–Ru pairs at 5.88 Å)", "energy_meV_per_magnetic_atom": -28}, {"order": "spins opposed in half of the Ru–Ru pairs at 5.88 Å", "energy_meV_per_magnetic_atom": -21}, {"order": "parallel spins", "energy_meV_per_magnetic_atom": 0}, {"order": "no moments", "energy_meV_per_magnetic_atom": 990}]}, "structure": {"cell": {"a": 8.313}, "sites": [["Ra", "8c", 0.25, 0.25, 0.25], ["In", "4a", 0, 0, 0], ["Ru", "4b", 0.5, 0.5, 0.5], ["O", "24e", 0.2621, 0, 0]], "relaxed_in": "r²SCAN", "starting_structure": "a guess, made by putting other elements into another crystal's structure, with its cell estimated from like compounds, by learned potentials and a fit to DFT's volumes"}, "ground_state": {"method": "r²SCAN", "program": "dft", "energy_above_hull_meV_per_atom": 0}, "notes_on_the_results": {"notes": ["By their coarse meshes of k-points, the list's energies can be several meV off.", "Spins are opposed in 2/3 of the Ru–Ru pairs at 5.88 Å and in none at 8.31 Å. The spins form alternating (100) layers, 4.2 Å apart.", "This is the lowest state found from four collinear starts. The list's distances and energies, per Ru, are from rougher runs with fewer k-points, on the structure relaxed from parallel spins. With the full k-points, and relaxed only where that promised a gain, this state lies 27 meV per Ru below parallel spins. Relaxing this order promised next to no gain, so its structure is the one to which the parallel start relaxed. In the list, the state at +990 is a metal.", "Without a U, the gap in r²SCAN of a compound with moments on an open d shell can be several times too narrow."]}}